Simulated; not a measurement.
{"title": "Na dissolved in ordered TiTaN₂", "series": ["Guests in ordered TiTaN₂, between the sites", "Guests in ordered TiTaN₂, on the Ta site", "Guests in ordered TiTaN₂, on the Ti site", "Na in conducting nitrides, between the sites", "Na in conducting nitrides, on a metal's site"], "method": "Plane-wave PAW DFT in our DFT code, in a neutral periodic cell of the ideal crystal, of fixed size, at 0 K, with no zero-point energy or spin–orbit coupling. The learned potential PET-OMat-S 1.0 proposed starting structures, and gives none of the values. r²SCAN relaxed them with quicker settings: a 2×2×2 k-mesh, a smearing of 0.2 eV, coarser grids, larger cores for a host's late metals, and plane waves that fade out around 390 eV. r²SCAN's energies are single points at those structures, on a 6×6×6 mesh (interpolated from a coarser one) with that cutoff at 510 eV and a search for lower electronic and magnetic states, and are extrapolated from a smearing of 0.1 eV to none. PBEsol, RPBE and optB86b-vdW gave single points on the coarse mesh, with spin only where r²SCAN has moments and with those structures stretched to each one's own lattice, and take r²SCAN's correction for the mesh. Tantalum has 13 valence electrons.", "definitions": "A solution energy is that of putting one guest atom in the crystal, and is positive where that costs energy. The guest comes from body-centred cubic Na. A removed host atom joins its own pure element (hexagonal close-packed Ti; body-centred cubic Ta; N₂ gas), so energies for different sites aren't for one equilibrium. A relaxation volume is by how much the defect would swell the crystal at a fixed shape (which the bulk modulus also assumes), from the cell's pressure. The strain energy is roughly what that swelling would take off the solution energy, and hasn't been taken off.", "known_errors": "These solution energies haven't been checked against measurements. In tests, a final mesh 1.6 times as dense moved 9 solution energies by 0.03 eV on average (0.9% of their size, and 0.06 eV at most). Cells of twice the size moved 15 solution energies by 0.05 eV on average (1.4% of their size, and 0.19 eV at most). VASP in our DFT code's place moved 9 solution energies by 0.01 eV on average (0.3% of their size, and 0.03 eV at most).", "host": {"name": "ordered TiTaN₂", "structure": "rock salt with its two metals in the γ-LiFeO₂ order, as a model of the random alloy", "space_group": "I4_1/amd (141)", "r²SCAN lattice constants, Å": [4.319, 4.319, 8.647], "r²SCAN bulk modulus, GPa": 322, "supercell": "128 sites, at least 12.22 Å from their images", "formation energy, eV per atom": {"r²SCAN": -1.5, "PBEsol": -1.53, "RPBE": -1.12, "optB86b-vdW": -1.53}, "r²SCAN mean Bader charges, e": {"Ti": 1.74, "Ta": 2.06, "N": -1.9}}, "sites": {"on the Ti site": {"solution energy, eV": {"against pure Ti": {"r²SCAN": 1.55, "PBEsol": 2.21, "RPBE": 1.79, "optB86b-vdW": 1.96}}, "agreement": "r²SCAN, PBEsol, RPBE and optB86b-vdW put it from 1.55 to 2.21 eV, a spread of 43% of r²SCAN's value.", "in r²SCAN": {"guest's nearest atoms' distances, Å": {"N": [2.23, 2.23, 2.23, 2.24, 2.24, 2.24]}, "guest's Bader charge, e": 0.82, "guest's Bader volume, Å³": 5.8, "guest's moment, μB": 0.0, "relaxation volume, Å³": 1.9, "those distances in the perfect crystal, Å": {"N": [2.14, 2.14, 2.16, 2.16, 2.16, 2.16]}, "guest's distance from the site, Å": 0.02, "largest move of a host atom, Å": 0.11, "strain energy of the fixed cell, eV": 0.0, "atoms around the guest (x y z from it, Å)": "N 0.00 -2.23 0.03; N 0.00 2.23 0.03; N 0.00 0.00 -2.23; N 2.24 0.00 0.02; N 0.00 0.00 2.24; N -2.24 0.00 0.02; Ti -2.18 0.00 -2.11; Ti 2.18 0.00 -2.11; Ti 0.00 2.16 2.17; Ti 0.00 -2.16 2.17; Ta 2.15 -2.18 0.03; Ta 2.15 2.19 0.03; Ta -2.15 2.19 0.02; Ta -2.16 0.01 2.18; Ta 2.15 0.00 2.19; Ta -2.15 -2.19 0.03; Ta 0.00 2.19 -2.16; Ta 0.00 -2.19 -2.16"}}, "on the Ta site": {"solution energy, eV": {"against pure Ta": {"r²SCAN": -0.08, "PBEsol": 1.13, "RPBE": 0.51, "optB86b-vdW": 0.71}}, "agreement": "r²SCAN, PBEsol, RPBE and optB86b-vdW put it from -0.08 to 1.13 eV, a spread of 1512% of r²SCAN's value, and differ on its sign.", "in r²SCAN": {"guest's nearest atoms' distances, Å": {"N": [2.22, 2.22, 2.22, 2.22, 2.23, 2.23]}, "guest's Bader charge, e": 0.81, "guest's Bader volume, Å³": 5.7, "guest's moment, μB": 0.0, "relaxation volume, Å³": 1.1, "those distances in the perfect crystal, Å": {"N": [2.16, 2.16, 2.16, 2.16, 2.19, 2.19]}, "guest's distance from the site, Å": 0.0, "largest move of a host atom, Å": 0.1, "strain energy of the fixed cell, eV": 0.0, "atoms around the guest (x y z from it, Å)": "N -2.22 -0.02 0.00; N 2.22 0.02 0.01; N 0.00 -0.01 2.22; N -0.01 2.22 0.00; N 0.00 0.01 -2.23; N 0.01 -2.23 -0.01; Ti -0.01 -2.10 -2.09; Ti 0.01 2.12 -2.08; Ti 2.13 -0.01 2.09; Ti -2.13 0.01 2.09; Ti -2.13 2.09 0.00; Ti 2.13 -2.09 0.01; Ti 2.11 2.11 -0.02; Ti -2.11 -2.11 0.00; Ta 0.00 -2.10 2.13; Ta 0.01 2.09 2.14; Ta 2.11 -0.03 -2.12; Ta -2.11 0.00 -2.13"}}, "added, as an interstitial": {"solution energy, eV": {"r²SCAN": 8.18, "PBEsol": 9.25, "RPBE": 8.34, "optB86b-vdW": 8.69}, "agreement": "r²SCAN, PBEsol, RPBE and optB86b-vdW put it from 8.18 to 9.25 eV, a spread of 13% of r²SCAN's value.", "in r²SCAN": {"form": "The guest is on a site of Ti, 0.07 Å from its centre. Empty or shared site: Ti (3.0 Å from the guest). An atom of Ti (3.2 Å from the guest) lies off the sites, 1.93 Å from an atom of N. An atom of Ti (3.2 Å from the guest) lies off the sites, 1.94 Å from an atom of N.", "guest's nearest atoms' distances, Å": {"N": [2.22, 2.22, 2.25, 2.25, 2.26, 2.28]}, "guest's Bader charge, e": 0.82, "guest's Bader volume, Å³": 5.9, "guest's moment, μB": 0.0, "relaxation volume, Å³": 24.0, "atoms around the guest (x y z from it, Å)": "N 2.21 0.06 0.06; N -2.22 0.01 0.08; N -0.07 0.27 -2.23; N 0.01 0.09 2.25; N 0.07 -2.23 0.30; N 0.00 2.28 0.06; Ta -2.06 -2.18 -0.08; Ti 0.07 2.22 -2.03; Ta 2.11 -0.01 -2.17; Ta 2.16 2.14 0.03; Ti -2.17 0.07 2.14; Ta -0.08 -2.00 2.31; Ta -2.17 2.20 0.05; Ta -2.35 0.25 -2.02; Ta 0.01 2.18 2.22; Ti 2.20 0.02 2.21; Ta 2.37 -2.03 0.25; Ti 0.58 -2.76 -1.49; Ti -0.65 -1.54 -2.77", "strain energy of the fixed cell, eV": 0.45}}}, "run_times": ["r²SCAN relaxation of the perfect supercell, in our DFT code (128 atoms): 82 s on 16 vCPUs (AMD EPYC).", "r²SCAN single points at the full cutoff, on the fine mesh with a search for lower electronic states, and on the coarse mesh, in our DFT code (128 atoms): 733 s on 32 vCPUs (AMD EPYC).", "single points in PBEsol, RPBE, optB86b-vdW, in our DFT code (128 atoms): 118 s on 8 vCPUs (AMD EPYC).", "relaxations of a reference crystal or molecule in each functional, in our DFT code, 10 runs (1 to 8 atoms): 5 to 110 s each on 8 vCPUs (AMD EPYC).", "a search for single sites' forms with the learned potential PET-OMat-S 1.0, which only proposes structures, 2 runs (128 atoms): 79 to 161 s each on 4 vCPUs (AMD EPYC).", "r²SCAN relaxations of one site, in our DFT code, 2 runs (128 atoms): 162 to 394 s each on 8 vCPUs (AMD EPYC 9755).", "r²SCAN single points at the full cutoff, on the fine mesh with a search for lower electronic states, and on the coarse mesh, in our DFT code, 10 runs (128 to 129 atoms): 45 to 61 s each on one H100.", "single points in PBEsol, RPBE, optB86b-vdW, in our DFT code, 3 runs (128 to 129 atoms): 13 to 51 s each on one H100.", "a search for forms and paths with the learned potential PET-OMat-S 1.0, which only proposes structures, 2 runs (129 atoms): 1,604 to 1,682 s each on 8 vCPUs (AMD EPYC, Intel Xeon).", "a stretch of the search for the lowest path, which is many r²SCAN relaxations and elastic bands, in our DFT code (129 atoms): 720 s on one H100."]}